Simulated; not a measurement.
{"series": "Wet etching by water, helped by H₃PO₄, with 3 further water molecules: MH–H with two M′H₃ groups", "what_changes": "the elements M and M′", "about": "These values are gathered from the members' own records, and the series may have further members that aren't given here. A pair of members is compared in the methods that have both. The methods disagree on it if two put it in opposite orders, each by more than any stated margin, and it's otherwise too close to tell if one is within that margin. Signs are counted likewise. A percentage is null where the mean size is within the margin. Agreement between methods doesn't show that they're right.", "quantities": [{"quantity": "the free-energy barrier at 25 °C, in kJ/mol, as the largest rise from the separate reactants, their complex or an intermediate", "methods_and_checks": ["Each cluster is a free molecule, whose name gives the bond that breaks after a dash, or as atoms 1 and 2 of its SMILES, and one step's rate isn't a film's etch rate. The functionals' values are def2-TZVPD single points by PySCF 2.15.1, in SMD water unless another continuum is named, on B3LYP-D4's structures, which a learned potential proposed, and with B3LYP-D4's vibrations. Any CCSD(T) is Psi4 1.11's DLPNO, with MP2's correction to the basis limit and ωB97M-V's solvation. The separate reactants are the cluster alone, and the etchant with its waters, each at 1 mol/L but for water, which is pure. Every method's barrier is along the path whose top is the lowest found by ωB97M-V, though it may start from a minimum beside that path, and every method's highest free energy is on that same path, which needn't be the lowest by the other methods. These calculations missed their check against measurements. ωB97M-V's barriers are 13 kJ/mol (17%) off on average for molecules in water, and order 49 of 53 clearly different pairs rightly, but its differences are about as far off as the measured ones are large. Against films' etch rates it's 27 kJ/mol (30%) off for Si, Ge and their compounds, and 44 (54%) too low for metals' oxides. It orders only 24 of 35 clear pairs of films rightly, and wrongly makes nitride faster than silica in dilute HF, and Ge slower than Si in H₂O₂.", "Water's own path also runs in such a bath, so a barrier above water's doesn't mean that this etchant slows the step."], "members": [{"member": "SiH(SiH₃)₂–H", "note": "Direct.", "ωB97M-V": 133.8, "PBE0-D3(BJ)": 122.1, "r²SCAN-D4": 115.2, "LC-ωPBE-D3(BJ)": 129.2, "CCSD(T)": 151.4, "ωB97M-V in C-PCM": 142.9}, {"member": "SiH(GeH₃)₂–H", "note": "Direct.", "ωB97M-V": 139.3, "PBE0-D3(BJ)": 127.2, "r²SCAN-D4": 120.2, "LC-ωPBE-D3(BJ)": 133.9, "ωB97M-V in C-PCM": 149.0}, {"member": "GeH(SiH₃)₂–H", "note": "Direct.", "ωB97M-V": 149.7, "PBE0-D3(BJ)": 146.4, "r²SCAN-D4": 139.3, "LC-ωPBE-D3(BJ)": 151.8, "ωB97M-V in C-PCM": 152.5}, {"member": "GeH(GeH₃)₂–H", "note": "Direct. Its record lists a doubt.", "ωB97M-V": 157.6, "PBE0-D3(BJ)": 151.3, "r²SCAN-D4": 143.2, "LC-ωPBE-D3(BJ)": 157.9, "ωB97M-V in C-PCM": 174.5}], "agreement": {"margin": 4.0, "all methods": {"on_each_member's_sign": {"agree": 4, "disagree": 0}, "on_each_pair's_order": {"agree": 4, "disagree": 0, "too_close_to_tell": 2}}, "PBE0-D3(BJ) against ωB97M-V": {"on_each_member's_sign": {"agree": 4, "disagree": 0}, "on_each_pair's_order": {"agree": 6, "disagree": 0}, "mean_difference": -8.35, "mean_absolute_difference_as_percent_of_the_mean_size": 5.8, "mean_absolute_difference_in_changes_between_members_as_percent_of_their_mean_size": 38.9}, "r²SCAN-D4 against ωB97M-V": {"on_each_member's_sign": {"agree": 4, "disagree": 0}, "on_each_pair's_order": {"agree": 5, "disagree": 0, "too_close_to_tell": 1}, "mean_difference": -15.6, "mean_absolute_difference_as_percent_of_the_mean_size": 10.8, "mean_absolute_difference_in_changes_between_members_as_percent_of_their_mean_size": 37.0}, "LC-ωPBE-D3(BJ) against ωB97M-V": {"on_each_member's_sign": {"agree": 4, "disagree": 0}, "on_each_pair's_order": {"agree": 6, "disagree": 0}, "mean_difference": -1.9, "mean_absolute_difference_as_percent_of_the_mean_size": 2.1, "mean_absolute_difference_in_changes_between_members_as_percent_of_their_mean_size": 33.5}, "ωB97M-V in C-PCM against ωB97M-V": {"on_each_member's_sign": {"agree": 4, "disagree": 0}, "on_each_pair's_order": {"agree": 5, "disagree": 0, "too_close_to_tell": 1}, "mean_difference": 9.62, "mean_absolute_difference_as_percent_of_the_mean_size": 6.6, "mean_absolute_difference_in_changes_between_members_as_percent_of_their_mean_size": 52.4}}}, {"quantity": "the path's highest free energy above the separate reactants at 25 °C, in kJ/mol", "methods_and_checks": ["Each cluster is a free molecule, whose name gives the bond that breaks after a dash, or as atoms 1 and 2 of its SMILES, and one step's rate isn't a film's etch rate. The functionals' values are def2-TZVPD single points by PySCF 2.15.1, in SMD water unless another continuum is named, on B3LYP-D4's structures, which a learned potential proposed, and with B3LYP-D4's vibrations. Any CCSD(T) is Psi4 1.11's DLPNO, with MP2's correction to the basis limit and ωB97M-V's solvation. The separate reactants are the cluster alone, and the etchant with its waters, each at 1 mol/L but for water, which is pure. Every method's barrier is along the path whose top is the lowest found by ωB97M-V, though it may start from a minimum beside that path, and every method's highest free energy is on that same path, which needn't be the lowest by the other methods. These calculations missed their check against measurements. ωB97M-V's barriers are 13 kJ/mol (17%) off on average for molecules in water, and order 49 of 53 clearly different pairs rightly, but its differences are about as far off as the measured ones are large. Against films' etch rates it's 27 kJ/mol (30%) off for Si, Ge and their compounds, and 44 (54%) too low for metals' oxides. It orders only 24 of 35 clear pairs of films rightly, and wrongly makes nitride faster than silica in dilute HF, and Ge slower than Si in H₂O₂.", "Water's own path also runs in such a bath, so a barrier above water's doesn't mean that this etchant slows the step."], "members": [{"member": "SiH(SiH₃)₂–H", "ωB97M-V": 133.8, "PBE0-D3(BJ)": 122.1, "r²SCAN-D4": 115.2, "LC-ωPBE-D3(BJ)": 129.2, "CCSD(T)": 151.4, "ωB97M-V in C-PCM": 142.9}, {"member": "SiH(GeH₃)₂–H", "ωB97M-V": 139.3, "PBE0-D3(BJ)": 127.2, "r²SCAN-D4": 120.2, "LC-ωPBE-D3(BJ)": 133.9, "ωB97M-V in C-PCM": 149.0}, {"member": "GeH(SiH₃)₂–H", "ωB97M-V": 149.7, "PBE0-D3(BJ)": 146.4, "r²SCAN-D4": 139.3, "LC-ωPBE-D3(BJ)": 151.8, "ωB97M-V in C-PCM": 152.5}, {"member": "GeH(GeH₃)₂–H", "ωB97M-V": 157.6, "PBE0-D3(BJ)": 151.3, "r²SCAN-D4": 143.2, "LC-ωPBE-D3(BJ)": 157.9, "ωB97M-V in C-PCM": 174.5}], "agreement": {"margin": 4.0, "all methods": {"on_each_member's_sign": {"agree": 4, "disagree": 0}, "on_each_pair's_order": {"agree": 4, "disagree": 0, "too_close_to_tell": 2}}, "PBE0-D3(BJ) against ωB97M-V": {"on_each_member's_sign": {"agree": 4, "disagree": 0}, "on_each_pair's_order": {"agree": 6, "disagree": 0}, "mean_difference": -8.35, "mean_absolute_difference_as_percent_of_the_mean_size": 5.8, "mean_absolute_difference_in_changes_between_members_as_percent_of_their_mean_size": 38.9}, "r²SCAN-D4 against ωB97M-V": {"on_each_member's_sign": {"agree": 4, "disagree": 0}, "on_each_pair's_order": {"agree": 5, "disagree": 0, "too_close_to_tell": 1}, "mean_difference": -15.6, "mean_absolute_difference_as_percent_of_the_mean_size": 10.8, "mean_absolute_difference_in_changes_between_members_as_percent_of_their_mean_size": 37.0}, "LC-ωPBE-D3(BJ) against ωB97M-V": {"on_each_member's_sign": {"agree": 4, "disagree": 0}, "on_each_pair's_order": {"agree": 6, "disagree": 0}, "mean_difference": -1.9, "mean_absolute_difference_as_percent_of_the_mean_size": 2.1, "mean_absolute_difference_in_changes_between_members_as_percent_of_their_mean_size": 33.5}, "ωB97M-V in C-PCM against ωB97M-V": {"on_each_member's_sign": {"agree": 4, "disagree": 0}, "on_each_pair's_order": {"agree": 5, "disagree": 0, "too_close_to_tell": 1}, "mean_difference": 9.62, "mean_absolute_difference_as_percent_of_the_mean_size": 6.6, "mean_absolute_difference_in_changes_between_members_as_percent_of_their_mean_size": 52.4}}}]}